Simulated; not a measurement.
{"material": "P-3m1 GeSb₄Te₇(0001) on Pnma GeS(100)", "family": "junctions of semiconductors and insulators", "design": {"substrate": "GeS", "film": "GeSb4Te7", "fit": 1}, "method": "Our DFT code. r²SCAN+rVV10 with PAW at 480 eV and a dipole correction, on two stoichiometric slabs that meet at one interface, in vacuum. A metal's slab is about 12 Å thick, and another's about 18 to 22 Å, or less in the densest crystals. The learned potential PET-MAD, with D3, thins the strained film, relaxes each slab's far face, and searches the placings of a few stored endings. It moves a magnetic metal, and some other magnets, only as a whole, and those thin as a usual metal does. For up to three pairs of endings, DFT then relaxes up to 6 Å on each side of the interface, with the rest of the film rigid, and the same atoms of each slab alone. The values are those of the pair with the highest work of separation less the cost of its two cuts, which is the potential's less what the bare slabs gain in DFT. Band edges are the unstrained bulk crystals' in HSE06, plus spin–orbit shifts from r²SCAN in VASP where an element is as heavy as Cu (in a magnet, only with Se, Br, Te or I). They are lined up by the atoms' potentials in each slab's middle, and followed to the interface along any field there. Where a metal's carriers enter r²SCAN's own bands, they are read just behind the relaxed atoms. The crystals were relaxed once beforehand in VASP's r²SCAN+rVV10, and PET-MAD ranked their faces.", "check_against_measurements": {"summary": "The valence offsets were compared with published measurements on 103 pairs, whatever face was measured, and the conduction offsets on 40, many of them derived from measured gaps. They were 0.91 and 0.93 eV off (root mean square). Half of the valence offsets were within 0.38 eV, but 19 missed by over 1 eV, and the worst by 3.9 eV. Sorted afterwards, those with a face that is said to be made neutral by a partly filled plane, or with a warning of a field, did no better than predicting no change, and those with a gap of over 6 eV were about 1.2 eV off. The work and the dipole are unchecked. About a fifth of the library was added after this comparison: most of its magnets, ordered alloys and semimetals, every crystal of over 24 atoms, and those with Pr, Nd or a noble gas.", "properties": {"valence offset": {"bar": "missed, with a mean error in a change of 0.92 eV, against a bar of 0.35 and 1.76 for predicting no change", "least_change_taken_as_resolved": "0.95 eV"}, "conduction offset": {"bar": "missed, with a mean error in a change of 0.70 eV, against a bar of 0.35 and 1.42 for predicting no change", "least_change_taken_as_resolved": "0.95 eV"}}}, "no_result": "The band edges of bulk GeSb₄Te₇ couldn't be calculated, so no DFT was run on the interface. The electrons did not reach self-consistency.", "run_times": ["structure search with the learned potential PET-MAD and D3 (64 atoms): 150 s on 16 vCPUs (AMD EPYC).", "r²SCAN+rVV10 potentials and edges of a bulk crystal in our DFT code, 2 runs (8 to 12 atoms): 6 to 17 s each on 16 vCPUs (AMD EPYC, Intel Xeon).", "HSE06 band edges of a bulk crystal in our DFT code, 2 runs (8 to 12 atoms): 6 to 36 s each on 16 vCPUs (AMD EPYC)."]}